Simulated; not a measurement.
{"step": "Ru(dmbd)* + O* → Ru(CH3C(CH)C(CH2)CH3)* + OH*", "abbreviations": {"dmbd": "2,3-dimethylbutadiene, C6H10"}, "face": "Ru(10-11)", "method": "r²SCAN+rVV10 single points in two plane-wave PAW programs, our DFT code and VASP 6.6.1 (at 600 eV, mostly on its GW or hard potentials, with real-space projectors and from a rough start in RPBE), on a saddle and the minima on its two sides, as rev-vdW-DF2 made them from a learned potential's path. They share the slab of 56 atoms, the k-mesh and the smearing. Both values are without spin, so that they can be compared. rev-vdW-DF2 found no moment at the saddle, though r²SCAN may have a lower, magnetic state. The minima needn't be the lowest states of the reactants and products, and a star marks what is adsorbed. This tests the programs, and says nothing of the functional's own error.", "bonded": {"before": "Ru to 4 Ru; O to 3 Ru", "top": "Ru to 4 Ru; C to 1 Ru; O to 2 Ru", "after": "Ru to 4 Ru; C to 1 Ru; O to 2 Ru"}, "top_above_the_minimum_before_it_eV": {"our DFT code": 1.181, "VASP": 1.176, "difference": "0.005 eV, 0.4% of their mean size"}, "top_above_the_minimum_after_it_eV": {"our DFT code": 0.422, "VASP": 0.419, "difference": "0.003 eV, 0.7% of their mean size"}, "run_times": ["r²SCAN+rVV10 single point on a slab in our DFT code, with a search for lower electronic states, 3 runs (74 atoms): 222 to 324 s each on 16 vCPUs (AMD EPYC, Intel Xeon)."]}